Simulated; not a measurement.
{"material": "amorphous Si₆₃Ta₃₀Y₇ oxide", "family": "silicate, aluminate and oxynitride glasses", "design": {"Al": 0, "Mg": 0, "Sr": 0, "La": 0, "Y": 7, "Sc": 0, "Ta": 30, "Ti": 0, "nitrogen": 0}, "nominal_atomic_percent": {"Si": 20.23, "Ta": 9.63, "Y": 2.25, "O": 67.9}, "method": "One small cell of this glass, which a learned potential quenched from the melt. r²SCAN in the DFT code relaxed the atoms without spin, in a cell whose volume the potential had set, and HSE06 was run on the result. A gap lies between a cell's highest filled and lowest empty levels at Γ, so tail and defect states count. The formation energy is from the elements' crystals and O₂ and N₂ molecules, with no correction. The quench is many orders of magnitude faster than any real melt's, and the glass has no hydrogen or pores, so a deposited film may be denser or lighter. This composition may crystallise or unmix when it is really melted.", "check_against_measurements": "None of these values has been checked against measurements.", "atoms_in_the_cell": {"O": 55, "Si": 16, "Ta": 8, "Y": 2}, "shows_crystalline_order": false, "formation_energy_ev_per_atom": -2.988, "r2scan_gap_ev": 3.965, "hse06_gap_ev": 5.087, "relaxation": {"converged": true, "steps": 11, "energy_change_ev": -0.224, "largest_force_left_ev_per_angstrom": 0.037}, "structure_from_the_learned_potential": {"cubic_cell_side_angstrom": 10.761, "positions_angstrom": {"O": [[7.47, 2.87, 10.631], [1.93, 4.101, 1.453], [9.593, 8.168, 0.861], [6.013, 8.182, 6.999], [2.225, 6.014, 3.186], [1.138, 8.069, 5.297], [2.311, 0.573, 9.406], [0.062, 4.565, 3.44], [4.105, 7.812, 3.569], [4.75, 10.464, 7.476], [3.476, 8.555, 6.298], [2.155, 1.217, 5.488], [2.139, 5.361, 9.776], [10.724, 10.179, 8.756], [5.486, 3.599, 1.5], [6.318, 1.578, 3.084], [5.788, 5.395, 6.717], [0.559, 1.863, 7.464], [0.961, 8.444, 2.482], [9.462, 1.425, 9.844], [7.504, 6.627, 4.624], [0.177, 10.251, 4.151], [8.443, 6.339, 2.225], [2.468, 6.127, 6.668], [8.122, 5.891, 7.685], [1.03, 8.566, 10.498], [3.621, 3.377, 10.246], [1.442, 1.528, 2.934], [9.241, 4.472, 5.592], [4.668, 5.119, 3.507], [5.319, 9.728, 4.932], [5.306, 1.448, 9.818], [5.197, 9.942, 2.291], [2.999, 2.927, 7.302], [9.41, 2.106, 1.628], [9.969, 2.268, 4.336], [4.158, 9.334, 10.139], [7.312, 7.466, 9.409], [1.024, 2.88, 10.101], [5.755, 4.746, 9.233], [0.225, 6.01, 1.346], [3.105, 10.371, 3.685], [9.936, 7.658, 8.659], [9.086, 5.859, 10.354], [1.023, 3.643, 5.665], [3.811, 2.28, 3.777], [1.63, 8.208, 8.005], [7.349, 8.701, 2.91], [6.667, 3.807, 4.699], [10.741, 10.577, 1.257], [4.344, 6.892, 8.777], [7.599, 0.383, 0.759], [9.672, 7.892, 4.006], [8.608, 0.154, 3.409], [3.994, 6.525, 1.291]], "Si": [[9.499, 6.533, 1.016], [0.203, 9.005, 1.144], [0.343, 8.668, 4.023], [10.445, 3.731, 4.767], [1.126, 5.151, 2.401], [4.914, 9.223, 6.419], [8.709, 6.698, 9.019], [8.231, 7.471, 3.409], [8.5, 1.714, 0.349], [2.155, 7.668, 6.503], [2.635, 1.139, 3.944], [2.135, 3.955, 10.61], [1.739, 2.429, 6.464], [0.394, 8.664, 8.924], [3.801, 6.356, 2.87], [4.399, 9.4, 3.589]], "Ta": [[0.476, 1.261, 9.2], [5.607, 3.289, 10.406], [4.122, 0.114, 9.216], [7.474, 5.166, 5.743], [6.071, 6.671, 8.183], [7.002, 10.633, 2.476], [10.332, 0.96, 2.959], [5.354, 3.273, 3.365]], "Y": [[3.491, 4.86, 7.98], [3.058, 7.403, 10.422]]}}, "structure_relaxed_by_dft": {"cubic_cell_side_angstrom": 10.761, "positions_angstrom": {"O": [[7.451, 2.858, 10.718], [1.95, 4.091, 1.459], [9.616, 8.12, 0.861], [6.023, 8.237, 7.076], [2.185, 5.995, 3.23], [1.162, 8.058, 5.276], [2.317, 0.63, 9.365], [0.05, 4.496, 3.42], [4.054, 7.811, 3.611], [4.707, 10.512, 7.446], [3.495, 8.525, 6.305], [2.143, 1.225, 5.497], [2.161, 5.383, 9.79], [10.743, 10.205, 8.799], [5.435, 3.707, 1.497], [6.303, 1.624, 2.962], [5.816, 5.447, 6.708], [0.495, 1.86, 7.444], [0.995, 8.419, 2.463], [9.453, 1.504, 9.824], [7.489, 6.627, 4.575], [0.132, 10.201, 4.104], [8.432, 6.283, 2.179], [2.437, 6.119, 6.665], [8.121, 5.919, 7.663], [1.06, 8.566, 10.502], [3.645, 3.412, 10.253], [1.423, 1.52, 2.954], [9.235, 4.486, 5.554], [4.616, 5.104, 3.532], [5.338, 9.7, 4.948], [5.306, 1.472, 9.821], [5.211, 9.928, 2.349], [2.958, 2.903, 7.347], [9.444, 2.08, 1.645], [9.985, 2.226, 4.411], [4.168, 9.41, 10.123], [7.331, 7.435, 9.427], [1.067, 2.904, 10.054], [5.803, 4.72, 9.227], [0.23, 5.97, 1.351], [3.098, 10.366, 3.728], [9.939, 7.682, 8.651], [9.128, 5.823, 10.314], [1.023, 3.66, 5.691], [3.815, 2.275, 3.782], [1.628, 8.228, 7.997], [7.423, 8.693, 2.819], [6.666, 3.827, 4.679], [10.692, 10.544, 1.297], [4.36, 6.857, 8.787], [7.644, 0.353, 0.744], [9.706, 7.806, 3.958], [8.535, 0.209, 3.452], [3.944, 6.547, 1.334]], "Si": [[9.513, 6.49, 0.99], [0.206, 8.986, 1.147], [0.356, 8.621, 3.995], [10.454, 3.713, 4.778], [1.122, 5.116, 2.406], [4.909, 9.239, 6.44], [8.727, 6.689, 9.001], [8.257, 7.444, 3.338], [8.526, 1.718, 0.37], [2.148, 7.663, 6.507], [2.621, 1.137, 3.954], [2.159, 3.972, 10.619], [1.718, 2.428, 6.48], [0.406, 8.688, 8.936], [3.757, 6.353, 2.915], [4.392, 9.392, 3.625]], "Ta": [[0.462, 1.3, 9.192], [5.613, 3.306, 10.423], [4.105, 0.172, 9.186], [7.475, 5.169, 5.692], [6.086, 6.695, 8.186], [7.024, 10.634, 2.448], [10.306, 0.948, 3.011], [5.342, 3.27, 3.327]], "Y": [[3.477, 4.851, 7.973], [3.085, 7.415, 10.443]]}}, "run_times": ["a learned potential's quench at 7 K/ps in LAMMPS, 4 melts to a run, 4 runs (402 atoms): 3,258 to 3,623 s each on 4 vCPUs (AMD EPYC).", "a learned potential's quench of 6 small cells in LAMMPS (81 atoms): 297 s on 4 vCPUs (AMD EPYC).", "r²SCAN relaxation, 6 runs (78 to 81 atoms): 41 to 71 s each on 16 vCPUs (AMD EPYC, Intel Xeon).", "r²SCAN single point, 6 runs (78 to 81 atoms): 7 to 16 s each on 16 vCPUs (AMD EPYC, Intel Xeon).", "HSE06 single point, 6 runs (78 to 81 atoms): 13 to 28 s each on 16 vCPUs (AMD EPYC, Intel Xeon)."]}